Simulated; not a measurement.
{"material": "P-3m1 Ag₂F(10-10) on R3m InGaZnO₄(11-20)", "family": "metals on semiconductors and insulators", "design": {"substrate": "InGaZnO4", "film": "Ag2F", "fit": 1}, "method": "One abrupt interface between two stoichiometric slabs in vacuum, at 0 K, with the film strained to the substrate. Indices are on the axes of each space group's standard setting. Each crystal was relaxed beforehand in r²SCAN+rVV10 in VASP. The learned potential PET-MAD ranked its faces and endings, and with D3 chose the arrangement, and but for magnetic metals and some other magnets set the film's thinning and inner displacements and each slab's far face, which DFT holds as they are. r²SCAN+rVV10 in our DFT code (PAW, 480 eV, dipole correction) relaxed up to 6 Å on each side of the interface, and the same atoms of each slab alone, for up to three pairs of endings. The values are those of the pair with the highest work of separation less the cost of its two cuts, which is the potential's less what the bare slabs gain in DFT. Band edges are those of the unstrained bulk crystals in HSE06, plus any spin–orbit shift from r²SCAN in VASP, lined up by the atoms' potentials in each slab's middle, and followed to the interface along any field there.", "check_against_measurements": {"summary": "The barriers were compared with published measurements on 249 pairs, whatever face was measured and with a pair's two barriers related by its measured gap, and were 0.45 eV off for electrons and 0.53 for holes (root mean square), with the largest misses on wide gaps. Their differences between two substrates under one metal beat predicting none, though for electrons only narrowly without the gaps of over 5 eV, but those between two metals on one substrate didn't: they were 0.44 eV off against 0.38, though 70% of those measured at 0.2 eV or more had the right sign. The works were compared with those of 62 pairs, mostly from liquid drops on ceramics or glass and then raised by 28% (the median by which the solid metals' calculated surface energies exceed their liquids' measured surface tensions), and were 0.76 J/m² too high on average, most of all on nitrides, SiC and diamond, and their differences were worse than predicting none (1.04 against 0.54 J/m²). The dipole is unchecked. Where two metals' barriers were calculated to differ by 0.65 eV or more, the measured difference was typically a third of that, so a ranking of metals is the calculation's, and may not hold in real contacts. The 25 electron barriers that were calculated at 0.6 eV or less, with 1.5 eV or more for holes, were 0.5 eV too low on average. About a fifth of the library was added after this comparison: most of its magnets, ordered alloys and semimetals, every crystal of over 24 atoms, and those with Pr, Nd or a noble gas. Eleven electron barriers with those metals, seven of them Cr's, were then 0.77 eV off, or 0.43 without Cr on BN, which was 2.2 eV too low. Three more were stopped unfinished.", "properties": {"electron barrier": {"bar": "missed, with an error in a change of substrate of 0.63 eV, against a bar of 0.40 and 1.31 for predicting no change", "least_change_taken_as_resolved": "0.65 eV"}, "hole barrier": {"bar": "missed, with an error in a change of substrate of 0.80 eV, against a bar of 0.40 and 1.71 for predicting no change", "least_change_taken_as_resolved": "0.8 eV"}}, "failed": {"a barrier's change between two metals on one substrate": "an error of 0.44 eV, against a bar of 0.40 and 0.38 for predicting no change", "work of separation": "an error in a change of 1.04 J/m², against a bar of 0.45 and 0.54 for predicting no change"}}, "known_limit": "Against measurements of liquid metals on crystals with a gap, this method's works of separation did worse than predicting no change. They are those of ideal, clean faces, and can be many times the measured ones, above all on diamond, SiC and nitrides. Our DFT code often warns that a k-mesh, which is shifted off Γ, lacks the crystal's symmetry. For 107 bulk crystals with that warning, the HSE06 gaps were within 0.1 eV of VASP's. Its effect on the slabs is untested.", "warnings": ["InGaZnO₄ is a small ordered cell, which stands for a crystal whose mixed atoms are usually disordered. Its gap and band edges may differ from a random one's by a few tenths of an eV.", "Nothing tests how far the two crystals would react in time, or whether this interface could be grown. Other faces, endings or oxygen contents can give very different values."], "caution": "Some of these results are doubtful; see the notes after them.", "substrate": {"formula": "InGaZnO4", "space_group": "R3m", "lattice_lengths_A": [3.31, 3.31, 25.721], "face": "(11-20)", "cells_in_the_ending": 1, "outer_planes_before_relaxing": "InGaZnO₄, InGaZnO₄ at 1.7 Å", "on_the_relaxed_bare_face": "each element's outermost atom lies at a depth of 0.0 Å for O, 0.3 Å for In, 0.3 Å for Ga and 0.4 Å for Zn", "hse06_gap_eV": 2.99, "r2scan_rvv10_gap_without_spin_orbit_coupling_eV": 1.71, "spin_orbit_coupling_included": true, "bare_ionisation_energy_eV": 7.15, "bare_electron_affinity_eV": 4.16}, "film": {"formula": "Ag2F", "space_group": "P-3m1", "lattice_lengths_A": [2.97, 2.97, 5.714], "face": "(10-10)", "cells_in_the_ending": 1, "outer_planes_before_relaxing": "Ag, F at 0.9 Å, Ag at 1.7 Å, Ag at 2.6 Å", "on_the_relaxed_bare_face": "each element's outermost atom lies at a depth of 0.0 Å for F and 0.3 Å for Ag", "note": "The lattice lengths are the unstrained crystal's, and the bare levels the strained film's.", "bare_work_function_eV": 5.06}, "fit": "6 cells of Ag₂F(10-10) on 2 of InGaZnO₄(11-20), with [1-210] along [1-10-1], in 98.3 Å² and 244 atoms; the film is strained by +0.2% and −3.6% in the plane and +2.8% along its normal", "values": {"electron_barrier_eV": 0.52, "hole_barrier_eV": 2.46, "work_of_separation_J_per_m2": 1.31, "shortest_distance_across_A": 1.9, "interface_dipole_eV": 0.37}, "standard_errors": {}, "definitions": {"electron_barrier_eV": "The substrate's conduction edge less the Fermi level.", "hole_barrier_eV": "The Fermi level less the substrate's valence edge.", "work_of_separation_J_per_m2": "The energy to part the interface into two relaxed slabs, with the film still strained.", "shortest_distance_across_A": "The shortest distance between an atom of the substrate and one of the film.", "interface_dipole_eV": "How far joining raises the film's levels against the substrate's, from where a common vacuum level puts them."}, "search": ["the learned potential PET-MAD, with D3's dispersion, relaxed 32 placings, and has a work of separation of 1.27 J/m² for this one", "InGaZnO₄ ends, before relaxing and in one cell of its face, in InGaZnO₄, InGaZnO₄ at 1.7 Å", "Ag₂F ends, before relaxing and in one cell of its face, in Ag, F at 0.9 Å, Ag at 1.7 Å, Ag at 2.6 Å"], "other_endings": [], "bonding": "shortest distance across 1.90 Å (F–Ga, the film's atom first); contacts within 1.17 times their covalent radii and 0.7 Å of both atoms' shortest: F–Ga 2.0 per nm² at 1.90–1.95 Å, F–In 2.0 per nm² at 2.11–2.13 Å, Ag–O 6.1 per nm² at 2.24–2.42 Å, Ag–Zn 3.1 per nm² at 2.77–3.00 Å", "structure": {"cell_A": [[1.911, 8.574, 0.0], [-11.466, 0.0, 0.0], [0.0, 0.0, 44.8]], "symbols": "Zn In Ga O O O O Zn In Ga O O O O Zn In Ga O O O O Zn In Ga O O O O Zn In Ga O O O O Zn In Ga O O O O Zn In Ga O O O O Zn In Ga O O O O Zn In Ga O O O O Zn In Ga O O O O Zn In Ga O O O O Zn In Ga O O O O Zn In Ga O O O O Zn In Ga O O O O Zn In Ga O O O O Zn In Ga O O O O Zn In Ga O O O O Zn In Ga O O O O Zn In Ga O O O O Zn In Ga O O O O Zn In Ga O O O O Zn In Ga O O O O Ag F Ag Ag F Ag Ag F Ag Ag F Ag Ag F Ag Ag F Ag Ag F Ag Ag F Ag Ag F Ag Ag F Ag Ag F Ag Ag F Ag Ag F Ag Ag F Ag Ag F Ag Ag F Ag Ag F Ag Ag F Ag Ag F Ag Ag F Ag Ag F Ag Ag F Ag Ag F Ag Ag F Ag Ag F Ag Ag F Ag Ag F Ag Ag F Ag Ag F Ag Ag F Ag", "substrate_atoms": 154, "positions_from_the_learned_potential_A": [[-11.1, 0.28, 7.53], [-3.8, 3.44, 7.42], [-2.1, 6.02, 7.43], [-3.95, 5.73, 7.3], [-1.9, 7.83, 7.19], [-1.84, 4.18, 7.16], [0.31, 2.14, 7.27], [-0.9, 8.57, 8.81], [-0.93, 3.05, 8.83], [0.92, 6.09, 8.91], [-0.96, 6.1, 8.98], [1.03, 8.07, 8.8], [-4.85, 4.14, 9.15], [-2.82, 2.0, 8.83], [-9.53, 8.55, 10.58], [-3.82, 2.96, 10.59], [-1.92, 6.05, 10.59], [-3.82, 6.18, 10.57], [-1.86, 8.07, 10.53], [-1.95, 4.1, 10.56], [-0.02, 1.94, 10.56], [-2.87, 0.01, 12.22], [-0.96, 3.03, 12.22], [0.96, 6.06, 12.22], [-0.96, 6.07, 12.22], [0.96, 8.02, 12.22], [-4.78, 4.11, 12.22], [-2.87, 1.97, 12.22], [-0.0, 0.01, 13.87], [-3.82, 3.03, 13.87], [-1.91, 6.06, 13.87], [-3.82, 6.07, 13.87], [-1.91, 8.02, 13.87], [-1.91, 4.11, 13.87], [0.0, 1.97, 13.87], [-2.87, 0.01, 15.53], [-0.96, 3.03, 15.53], [0.96, 6.06, 15.53], [-0.96, 6.07, 15.53], [0.96, 8.02, 15.53], [-4.78, 4.11, 15.53], [-2.87, 1.97, 15.53], [-0.0, 0.01, 17.18], [-3.82, 3.03, 17.18], [-1.91, 6.06, 17.18], [-3.82, 6.07, 17.18], [-1.91, 8.02, 17.18], [-1.91, 4.11, 17.18], [0.0, 1.97, 17.18], [-2.87, 0.01, 18.84], [-0.96, 3.03, 18.84], [0.96, 6.06, 18.84], [-0.96, 6.07, 18.84], [0.96, 8.02, 18.84], [-4.78, 4.11, 18.84], [-2.87, 1.97, 18.84], [-9.55, 8.56, 20.47], [-3.81, 3.05, 20.48], [-1.91, 6.05, 20.49], [-3.83, 6.07, 20.49], [-1.89, 8.03, 20.51], [-1.92, 4.1, 20.49], [-0.03, 1.95, 20.51], [-0.9, 8.55, 22.14], [-0.96, 3.09, 22.17], [0.93, 6.06, 22.13], [-0.97, 6.06, 22.16], [1.02, 8.02, 22.24], [-4.74, 4.11, 22.17], [-2.82, 1.95, 22.15], [-11.24, 0.22, 23.63], [-3.79, 2.99, 23.75], [-2.05, 6.03, 23.8], [-3.92, 6.26, 23.78], [-1.75, 7.98, 23.83], [-2.01, 4.12, 23.81], [0.23, 2.13, 23.76], [-5.37, 0.28, 7.53], [-9.53, 3.44, 7.42], [-7.84, 6.02, 7.43], [-9.68, 5.73, 7.3], [-7.63, 7.83, 7.19], [-7.58, 4.18, 7.16], [-5.42, 2.14, 7.27], [-6.64, 8.57, 8.81], [-6.66, 3.05, 8.83], [-4.81, 6.09, 8.91], [-6.7, 6.1, 8.98], [-4.71, 8.07, 8.8], [0.88, 4.14, 9.15], [-8.55, 2.0, 8.83], [-3.8, 8.55, 10.58], [-9.55, 2.96, 10.59], [-7.65, 6.05, 10.59], [-9.55, 6.18, 10.57], [-7.6, 8.07, 10.53], [-7.68, 4.1, 10.56], [-5.75, 1.94, 10.56], [-8.6, 0.01, 12.22], [-6.69, 3.03, 12.22], [-4.78, 6.06, 12.22], [-6.69, 6.07, 12.22], [-4.78, 8.02, 12.22], [-10.51, 4.11, 12.22], [-8.6, 1.97, 12.22], [-5.73, 0.01, 13.87], [-9.55, 3.03, 13.87], [-7.64, 6.06, 13.87], [-9.55, 6.07, 13.87], [-7.64, 8.02, 13.87], [-7.64, 4.11, 13.87], [-5.73, 1.97, 13.87], [-8.6, 0.01, 15.53], [-6.69, 3.03, 15.53], [-4.78, 6.06, 15.53], [-6.69, 6.07, 15.53], [-4.78, 8.02, 15.53], [-10.51, 4.11, 15.53], [-8.6, 1.97, 15.53], [-5.73, 0.01, 17.18], [-9.55, 3.03, 17.18], [-7.64, 6.06, 17.18], [-9.55, 6.07, 17.18], [-7.64, 8.02, 17.18], [-7.64, 4.11, 17.18], [-5.73, 1.97, 17.18], [-8.6, 0.01, 18.84], [-6.69, 3.03, 18.84], [-4.78, 6.06, 18.84], [-6.69, 6.07, 18.84], [-4.78, 8.02, 18.84], [-10.51, 4.11, 18.84], [-8.6, 1.97, 18.84], [-5.71, 0.02, 20.44], [-9.56, 2.98, 20.46], [-7.64, 6.06, 20.48], [-9.55, 6.14, 20.49], [-7.63, 8.06, 20.5], [-7.66, 4.1, 20.5], [-5.71, 1.99, 20.49], [-8.6, 0.02, 22.17], [-6.65, 3.05, 22.15], [-4.8, 6.08, 22.14], [-6.68, 6.09, 22.11], [-4.78, 8.1, 22.09], [0.91, 4.11, 21.98], [-8.57, 2.02, 22.22], [-3.58, 8.54, 23.55], [-9.46, 3.35, 23.67], [-7.74, 6.05, 23.77], [-9.61, 5.7, 23.75], [-7.65, 7.92, 23.79], [-7.44, 4.17, 23.8], [-5.65, 1.91, 23.75], [-3.57, 2.95, 37.4], [-2.17, 1.12, 37.64], [-5.97, 3.62, 36.37], [-3.75, 4.55, 35.05], [-2.25, 2.67, 34.56], [-6.53, 2.3, 33.43], [-4.08, 3.2, 32.54], [-2.75, 1.28, 31.67], [-6.14, 3.7, 30.8], [-3.71, 4.64, 29.9], [-2.44, 2.69, 29.13], [-6.51, 2.26, 28.07], [-4.14, 3.2, 27.34], [-2.15, 4.0, 26.83], [-6.22, 3.83, 25.67], [-8.98, 4.38, 37.4], [-7.59, 2.55, 37.64], [0.08, 5.05, 36.37], [-9.17, 5.98, 35.05], [-7.66, 4.09, 34.56], [-0.48, 3.73, 33.43], [-9.49, 4.62, 32.54], [-8.17, 2.71, 31.67], [-0.11, 5.18, 30.8], [-9.14, 6.11, 29.96], [-7.67, 4.16, 29.07], [-0.27, 3.98, 28.14], [-9.13, 4.79, 27.45], [-7.48, 6.04, 25.71], [0.65, 5.7, 25.65], [-4.2, 0.1, 37.4], [-0.9, 6.84, 37.64], [-6.61, 0.76, 36.37], [-4.39, 1.7, 35.05], [-0.97, 8.38, 34.56], [-5.26, 8.01, 33.43], [-4.72, 0.34, 32.54], [-1.48, 7.0, 31.67], [-6.82, 0.84, 30.78], [-4.4, 1.72, 29.87], [-1.33, 8.53, 28.5], [-5.24, 8.04, 28.13], [-4.88, 0.27, 26.8], [-3.31, 1.85, 25.48], [-7.1, 1.18, 25.44], [-9.62, 1.53, 37.4], [-6.31, 8.27, 37.64], [-0.56, 2.19, 36.37], [-9.8, 3.13, 35.05], [-8.3, 1.24, 34.56], [-1.12, 0.87, 33.43], [-10.13, 1.77, 32.54], [-6.89, 8.43, 31.67], [-0.74, 2.3, 30.72], [-9.76, 3.24, 29.92], [-8.42, 1.39, 29.06], [-1.17, 1.01, 27.98], [-10.16, 1.89, 27.35], [-8.94, 2.93, 25.67], [-0.81, 2.68, 25.61], [-2.93, 5.81, 37.4], [-1.53, 3.98, 37.64], [-5.33, 6.48, 36.37], [-3.12, 7.41, 35.05], [-1.61, 5.52, 34.56], [-5.89, 5.15, 33.43], [-3.44, 6.05, 32.54], [-2.12, 4.14, 31.67], [-5.55, 6.58, 30.72], [-3.1, 7.51, 29.85], [-1.66, 5.73, 29.08], [-5.81, 5.29, 28.07], [-3.25, 6.03, 27.36], [-1.62, 6.19, 25.64], [-5.11, 6.9, 25.6], [-8.34, 7.24, 37.4], [-6.95, 5.41, 37.64], [0.72, 7.91, 36.37], [-10.44, 0.27, 35.05], [-7.02, 6.95, 34.56], [0.16, 6.58, 33.43], [-8.86, 7.48, 32.54], [-7.53, 5.57, 31.67], [0.48, 8.07, 30.74], [-10.47, 0.34, 29.77], [-7.29, 7.04, 28.9], [0.37, 6.81, 28.13], [-9.04, 7.83, 26.48], [-8.83, 0.18, 26.54], [-0.08, 8.42, 25.41]], "relaxed_positions_A": [[-11.1, 0.28, 7.53], [-3.8, 3.44, 7.42], [-2.1, 6.02, 7.43], [-3.95, 5.73, 7.3], [-1.9, 7.83, 7.19], [-1.84, 4.18, 7.16], [0.31, 2.14, 7.27], [-0.9, 8.57, 8.81], [-0.93, 3.05, 8.83], [0.92, 6.09, 8.91], [-0.96, 6.1, 8.98], [1.03, 8.07, 8.8], [-4.85, 4.14, 9.15], [-2.82, 2.0, 8.83], [-9.53, 8.55, 10.58], [-3.82, 2.96, 10.59], [-1.92, 6.05, 10.59], [-3.82, 6.18, 10.57], [-1.86, 8.07, 10.53], [-1.95, 4.1, 10.56], [-0.02, 1.94, 10.56], [-2.87, 0.01, 12.22], [-0.96, 3.03, 12.22], [0.96, 6.06, 12.22], [-0.96, 6.07, 12.22], [0.96, 8.02, 12.22], [-4.78, 4.11, 12.22], [-2.87, 1.97, 12.22], [0.0, 0.01, 13.87], [-3.82, 3.03, 13.87], [-1.91, 6.06, 13.87], [-3.82, 6.07, 13.87], [-1.91, 8.02, 13.87], [-1.91, 4.11, 13.87], [0.0, 1.97, 13.87], [-2.87, 0.01, 15.53], [-0.96, 3.03, 15.53], [0.96, 6.06, 15.53], [-0.96, 6.07, 15.53], [0.96, 8.02, 15.53], [-4.78, 4.11, 15.53], [-2.87, 1.97, 15.53], [0.0, 0.01, 17.18], [-3.82, 3.03, 17.18], [-1.91, 6.06, 17.18], [-3.82, 6.07, 17.18], [-1.91, 8.02, 17.18], [-1.91, 4.11, 17.18], [0.0, 1.97, 17.18], [-2.87, 0.01, 18.84], [-0.96, 3.03, 18.84], [0.96, 6.06, 18.84], [-0.96, 6.07, 18.84], [0.96, 8.02, 18.84], [-4.78, 4.11, 18.84], [-2.87, 1.97, 18.84], [-9.55, 8.57, 20.48], [-3.81, 3.04, 20.48], [-1.92, 6.05, 20.49], [-3.83, 6.08, 20.49], [-1.9, 8.03, 20.5], [-1.92, 4.11, 20.48], [-0.02, 1.96, 20.5], [-0.91, 8.56, 22.14], [-0.96, 3.1, 22.17], [0.92, 6.06, 22.14], [-0.98, 6.06, 22.15], [1.01, 8.03, 22.23], [-4.75, 4.11, 22.16], [-2.82, 1.96, 22.14], [-11.26, 0.22, 23.64], [-3.79, 3.01, 23.75], [-2.06, 6.04, 23.79], [-3.93, 6.23, 23.78], [-1.77, 7.98, 23.81], [-2.01, 4.13, 23.8], [0.21, 2.13, 23.73], [-5.37, 0.28, 7.53], [-9.53, 3.44, 7.42], [-7.84, 6.02, 7.43], [-9.68, 5.73, 7.3], [-7.63, 7.83, 7.19], [-7.58, 4.18, 7.16], [-5.42, 2.14, 7.27], [-6.64, 8.57, 8.81], [-6.66, 3.05, 8.83], [-4.81, 6.09, 8.91], [-6.7, 6.1, 8.98], [-4.71, 8.07, 8.8], [0.88, 4.14, 9.15], [-8.55, 2.0, 8.83], [-3.8, 8.55, 10.58], [-9.55, 2.96, 10.59], [-7.65, 6.05, 10.59], [-9.55, 6.18, 10.57], [-7.6, 8.07, 10.53], [-7.68, 4.1, 10.56], [-5.75, 1.94, 10.56], [-8.6, 0.01, 12.22], [-6.69, 3.03, 12.22], [-4.78, 6.06, 12.22], [-6.69, 6.07, 12.22], [-4.78, 8.02, 12.22], [-10.51, 4.11, 12.22], [-8.6, 1.97, 12.22], [-5.73, 0.01, 13.87], [-9.55, 3.03, 13.87], [-7.64, 6.06, 13.87], [-9.55, 6.07, 13.87], [-7.64, 8.02, 13.87], [-7.64, 4.11, 13.87], [-5.73, 1.97, 13.87], [-8.6, 0.01, 15.53], [-6.69, 3.03, 15.53], [-4.78, 6.06, 15.53], [-6.69, 6.07, 15.53], [-4.78, 8.02, 15.53], [-10.51, 4.11, 15.53], [-8.6, 1.97, 15.53], [-5.73, 0.01, 17.18], [-9.55, 3.03, 17.18], [-7.64, 6.06, 17.18], [-9.55, 6.07, 17.18], [-7.64, 8.02, 17.18], [-7.64, 4.11, 17.18], [-5.73, 1.97, 17.18], [-8.6, 0.01, 18.84], [-6.69, 3.03, 18.84], [-4.78, 6.06, 18.84], [-6.69, 6.07, 18.84], [-4.78, 8.02, 18.84], [-10.51, 4.11, 18.84], [-8.6, 1.97, 18.84], [-5.72, 0.03, 20.45], [-9.56, 2.98, 20.47], [-7.65, 6.06, 20.49], [-9.56, 6.14, 20.49], [-7.63, 8.06, 20.5], [-7.66, 4.1, 20.49], [-5.71, 1.99, 20.48], [-8.6, 0.03, 22.18], [-6.65, 3.04, 22.16], [-4.81, 6.08, 22.14], [-6.69, 6.09, 22.11], [-4.78, 8.09, 22.09], [0.91, 4.12, 21.98], [-8.58, 2.02, 22.21], [-3.59, 8.56, 23.56], [-9.48, 3.35, 23.67], [-7.77, 6.06, 23.76], [-9.64, 5.73, 23.76], [-7.67, 7.93, 23.77], [-7.48, 4.17, 23.79], [-5.64, 1.93, 23.73], [-3.54, 2.92, 37.4], [-2.14, 1.09, 37.64], [-5.94, 3.59, 36.37], [-3.72, 4.52, 35.04], [-2.22, 2.63, 34.56], [-6.5, 2.26, 33.42], [-4.05, 3.16, 32.54], [-2.72, 1.25, 31.66], [-6.09, 3.68, 30.81], [-3.69, 4.64, 29.89], [-2.42, 2.71, 29.12], [-6.5, 2.26, 28.08], [-4.15, 3.18, 27.29], [-2.18, 4.05, 26.82], [-6.28, 3.81, 25.7], [-8.95, 4.35, 37.4], [-7.56, 2.52, 37.64], [0.11, 5.02, 36.37], [-9.14, 5.95, 35.04], [-7.63, 4.06, 34.56], [-0.45, 3.69, 33.42], [-9.47, 4.59, 32.54], [-8.14, 2.68, 31.66], [-0.08, 5.15, 30.83], [-9.13, 6.07, 29.96], [-7.71, 4.14, 29.13], [-0.26, 3.99, 28.13], [-9.07, 4.75, 27.41], [-7.46, 6.04, 25.69], [0.61, 5.6, 25.69], [-4.18, 0.06, 37.4], [-0.87, 6.81, 37.64], [-6.58, 0.73, 36.37], [-4.36, 1.66, 35.04], [-0.94, 8.35, 34.56], [-5.23, 7.98, 33.42], [-4.69, 0.31, 32.54], [-1.45, 6.97, 31.66], [-6.78, 0.84, 30.8], [-4.38, 1.71, 29.86], [-1.38, 8.55, 28.45], [-5.22, 8.02, 28.14], [-4.89, 0.27, 26.71], [-3.28, 1.85, 25.45], [-7.16, 1.15, 25.46], [-9.59, 1.49, 37.4], [-6.28, 8.24, 37.64], [-0.53, 2.16, 36.37], [-9.78, 3.09, 35.04], [-8.27, 1.2, 34.56], [-1.09, 0.84, 33.42], [-10.1, 1.73, 32.54], [-6.86, 8.4, 31.66], [-0.71, 2.26, 30.75], [-9.77, 3.2, 29.93], [-8.4, 1.34, 29.06], [-1.16, 0.98, 28.04], [-10.16, 1.89, 27.38], [-8.93, 2.83, 25.64], [-0.81, 2.6, 25.68], [-2.9, 5.78, 37.4], [-1.51, 3.95, 37.64], [-5.31, 6.45, 36.37], [-3.09, 7.38, 35.04], [-1.58, 5.49, 34.56], [-5.87, 5.12, 33.42], [-3.41, 6.02, 32.54], [-2.09, 4.11, 31.66], [-5.51, 6.55, 30.75], [-3.09, 7.51, 29.87], [-1.63, 5.72, 29.09], [-5.8, 5.23, 28.09], [-3.25, 6.08, 27.37], [-1.62, 6.21, 25.63], [-5.13, 6.88, 25.61], [-8.32, 7.21, 37.4], [-6.92, 5.38, 37.64], [0.75, 7.88, 36.37], [-10.41, 0.24, 35.04], [-7.0, 6.92, 34.56], [0.18, 6.55, 33.42], [-8.83, 7.45, 32.54], [-7.5, 5.54, 31.66], [0.52, 8.02, 30.75], [-10.46, 0.3, 29.76], [-7.26, 6.99, 28.92], [0.41, 6.8, 28.15], [-9.08, 7.82, 26.46], [-8.89, 0.13, 26.57], [-0.12, 8.37, 25.48]], "largest_force_eV_per_A": 0.077}, "notes_on_the_results": {"warnings": ["The joined cell has rearranged, moving an atom of F in Ag₂F by 1.2 Å, and another search could end elsewhere.", "The crystals have begun to react or mix, and the values include that. These atoms have lost at least half of their shortest bonds to their own crystal, and are bonded to the other: 1 Ag of Ag₂F (from F to O)."]}, "run_times": ["structure search with the learned potential PET-MAD and D3 (244 atoms): 792 s on 16 vCPUs (AMD EPYC).", "r²SCAN+rVV10 potentials and edges of a bulk crystal in our DFT code (7 atoms): 7 s on 16 vCPUs (AMD EPYC).", "HSE06 band edges of a bulk crystal in our DFT code (7 atoms): 10 s on 16 vCPUs (AMD EPYC).", "r²SCAN+rVV10 relaxation of a slab in our DFT code, 3 runs (90 to 244 atoms): 98 to 958 s each on 16 vCPUs (AMD EPYC, Intel Xeon).", "r²SCAN+rVV10 single point of a slab in our DFT code (244 atoms): 402 s on 60 vCPUs (AMD EPYC).", "r²SCAN+rVV10 single point of a slab in our DFT code, 2 runs (90 to 154 atoms): 137 to 257 s each on 16 vCPUs (AMD EPYC)."]}